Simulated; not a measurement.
{"material": "R-3m NaTlO₂(10-14) on F-43m ScAuSn(100)", "family": "junctions of semiconductors and insulators", "design": {"substrate": "ScAuSn", "film": "NaTlO2", "fit": 1}, "method": "One abrupt interface between two stoichiometric slabs in vacuum, at 0 K, with the film strained to the substrate. Indices are on the axes of each space group's standard setting. Each crystal was relaxed beforehand in r²SCAN+rVV10 in VASP. The learned potential PET-MAD ranked its faces and endings, and with D3 chose the arrangement, and but for magnetic metals and some other magnets set the film's thinning and inner displacements and each slab's far face, which DFT holds as they are. r²SCAN+rVV10 in our DFT code (PAW, 480 eV, dipole correction) relaxed up to 6 Å on each side of the interface, and the same atoms of each slab alone, for up to three pairs of endings. The values are those of the pair with the highest work of separation less the cost of its two cuts, which is the potential's less what the bare slabs gain in DFT. Band edges are those of the unstrained bulk crystals in HSE06, plus any spin–orbit shift from r²SCAN in VASP, lined up by the atoms' potentials in each slab's middle, and followed to the interface along any field there.", "check_against_measurements": {"summary": "The valence offsets were compared with published measurements on 103 pairs, whatever face was measured, and the conduction offsets on 40, many of them derived from measured gaps. They were 0.91 and 0.93 eV off (root mean square). Half of the valence offsets were within 0.38 eV, but 19 missed by over 1 eV, and the worst by 3.9 eV. Sorted afterwards, those with a face that is said to be made neutral by a partly filled plane, or with a warning of a field, did no better than predicting no change, and those with a gap of over 6 eV were about 1.2 eV off. The work and the dipole are unchecked. About a fifth of the library was added after this comparison: most of its magnets, ordered alloys and semimetals, every crystal of over 24 atoms, and those with Pr, Nd or a noble gas.", "properties": {"valence offset": {"bar": "missed, with a mean error in a change of 0.92 eV, against a bar of 0.35 and 1.76 for predicting no change", "least_change_taken_as_resolved": "0.95 eV"}, "conduction offset": {"bar": "missed, with a mean error in a change of 0.70 eV, against a bar of 0.35 and 1.42 for predicting no change", "least_change_taken_as_resolved": "0.95 eV"}}}, "known_limit": "Our DFT code often warns that a k-mesh, which is shifted off Γ, lacks the crystal's symmetry. For 107 bulk crystals with that warning, the HSE06 gaps were within 0.1 eV of VASP's. Its effect on the slabs is untested.", "warnings": ["Nothing tests how far the two crystals would react in time, or whether this interface could be grown. Other faces, endings or oxygen contents can give very different values."], "caution": "Some of these results are doubtful; see the notes after them.", "substrate": {"formula": "ScAuSn", "space_group": "F-43m", "lattice_lengths_A": [6.45, 6.45, 6.45], "face": "(100)", "cells_in_the_ending": 2, "outer_planes_before_relaxing": "Au, Sc₂Sn₂ at 1.6 Å", "on_the_relaxed_bare_face": "each element's outermost atom lies at a depth of 0.0 Å for Au, 1.0 Å for Sn and 1.2 Å for Sc", "hse06_gap_eV": 0.16, "r2scan_rvv10_gap_without_spin_orbit_coupling_eV": 0.22, "spin_orbit_coupling_included": true, "bare_ionisation_energy_eV": 3.95, "bare_electron_affinity_eV": 3.8}, "film": {"formula": "NaTlO2", "space_group": "R-3m", "lattice_lengths_A": [3.357, 3.357, 16.242], "face": "(10-14)", "cells_in_the_ending": 1, "outer_planes_before_relaxing": "NaTlO₂, NaTlO₂ at 2.4 Å", "on_the_relaxed_bare_face": "each element's outermost atom lies at a depth of 0.0 Å for O, 0.0 Å for Na and 0.1 Å for Tl", "note": "The lattice lengths are the unstrained crystal's, and the bare levels the strained film's.", "hse06_gap_eV": 1.83, "r2scan_rvv10_gap_without_spin_orbit_coupling_eV": 1.05, "spin_orbit_coupling_included": true, "bare_ionisation_energy_eV": 5.96, "bare_electron_affinity_eV": 4.14}, "fit": "2 cells of NaTlO₂(10-14) on 2 of ScAuSn(100), with [1-210] along [001], in 41.6 Å² and 122 atoms; the film is strained by −3.1% and −3.9% in the plane and +3.8% along its normal", "values": {"valence_offset_eV": -2.76, "conduction_offset_eV": -1.09, "work_of_separation_J_per_m2": 1.4, "shortest_distance_across_A": 1.99, "interface_dipole_eV": -0.75, "alignment": "a broken gap (type III), with the lower conduction edge in NaTlO₂ and the higher valence edge in ScAuSn"}, "standard_errors": {"valence_offset_eV": 0.2, "conduction_offset_eV": 0.2, "interface_dipole_eV": 0.2}, "definitions": {"valence_offset_eV": "The film's valence edge less the substrate's.", "conduction_offset_eV": "The film's conduction edge less the substrate's.", "work_of_separation_J_per_m2": "The energy to part the interface into two relaxed slabs, with the film still strained.", "shortest_distance_across_A": "The shortest distance between an atom of the substrate and one of the film.", "interface_dipole_eV": "How far joining raises the film's levels against the substrate's, from where a common vacuum level puts them.", "standard_errors": "Rough allowances for tied endings, a field in a slab, charge in r²SCAN's bands or a semimetal's gap on the k-mesh. They aren't statistical, and leave out the method's own error."}, "search": ["the learned potential PET-MAD, with D3's dispersion, relaxed 32 placings, and has a work of separation of 1.54 J/m² for this one", "ScAuSn(100) is made neutral by a partly filled outer plane, and ends, before relaxing and in 2 cells of its face, in Au, Sc₂Sn₂ at 1.6 Å", "NaTlO₂ ends, before relaxing and in one cell of its face, in NaTlO₂, NaTlO₂ at 2.4 Å"], "other_endings": [], "bonding": "shortest distance across 1.99 Å (O–Sc, the film's atom first); contacts within 1.17 times their covalent radii and 0.7 Å of both atoms' shortest: O–Sc 4.8 per nm² at 1.99–2.00 Å, Na–Au 2.4 per nm² at 2.67 Å", "structure": {"cell_A": [[4.561, 4.561, 0.0], [-4.561, 4.561, 0.0], [0.0, 0.0, 60.48]], "symbols": "Au Sc Sn Sc Sn Au Au Sc Sn Sc Sn Au Au Sc Sn Sc Sn Au Au Sc Sn Sc Sn Au Au Sc Sn Sc Sn Au Au Sc Sn Sc Sn Au Au Sc Sn Sc Sn Au O Na Tl O O Na Tl O O Na Tl O O Na Tl O O Na Tl O O Na Tl O O Na Tl O O Na Tl O O Na Tl O O Na Tl O O Na Tl O O Na Tl O O Na Tl O O Na Tl O O Na Tl O O Na Tl O O Na Tl O O Na Tl O O Na Tl O O Na Tl O", "substrate_atoms": 42, "positions_from_the_learned_potential_A": [[-0.0, 2.28, 7.34], [0.0, 8.96, 8.59], [2.1, 6.84, 8.37], [0.0, 4.72, 8.6], [-2.1, 6.84, 8.37], [2.28, 4.56, 10.13], [-2.28, 4.56, 10.12], [-2.28, 6.84, 11.71], [0.0, 4.57, 11.74], [2.28, 6.84, 11.71], [0.0, 9.12, 11.74], [0.0, 2.28, 13.33], [0.0, 6.84, 13.33], [0.0, 0.0, 14.94], [-2.28, 2.28, 14.94], [0.0, 4.56, 14.94], [2.28, 2.28, 14.94], [2.28, 4.56, 16.55], [-2.28, 4.56, 16.55], [2.28, 2.28, 18.16], [-0.0, 4.56, 18.16], [2.28, 6.84, 18.16], [4.56, 4.56, 18.16], [0.0, 2.28, 19.78], [0.0, 6.84, 19.78], [0.0, 0.0, 21.39], [-2.28, 2.28, 21.39], [0.0, 4.56, 21.39], [2.28, 2.28, 21.39], [2.28, 4.56, 23.0], [-2.28, 4.56, 23.0], [2.27, 2.29, 24.58], [-0.0, 4.56, 24.63], [2.28, 6.84, 24.58], [4.56, 4.56, 24.63], [-0.01, 2.28, 26.2], [-0.0, 6.84, 26.2], [4.27, 4.57, 28.1], [2.27, 6.67, 27.74], [0.28, 4.57, 28.08], [2.28, 2.48, 27.73], [-2.29, 4.58, 28.55], [-2.45, 4.67, 53.14], [4.34, 4.73, 53.11], [2.0, 7.06, 53.03], [-0.31, 2.53, 53.01], [2.11, 6.95, 50.67], [-2.5, 4.71, 50.62], [-0.21, 2.43, 50.62], [4.3, 4.76, 50.56], [-0.14, 2.35, 48.25], [2.1, 6.96, 48.18], [4.38, 4.68, 48.18], [-2.51, 4.73, 48.11], [4.44, 4.61, 45.79], [-0.16, 2.38, 45.72], [-2.44, 4.66, 45.72], [2.07, 6.99, 45.65], [-2.38, 4.59, 43.34], [4.42, 4.64, 43.27], [2.14, 6.92, 43.27], [-0.19, 2.41, 43.2], [2.2, 6.86, 40.88], [-2.4, 4.63, 40.81], [-0.12, 2.34, 40.81], [4.39, 4.67, 40.75], [-0.06, 2.28, 38.43], [2.17, 6.89, 38.36], [4.45, 4.61, 38.36], [-2.43, 4.66, 38.29], [4.52, 4.54, 35.98], [-0.09, 2.31, 35.91], [-2.37, 4.59, 35.9], [2.15, 6.92, 35.84], [-2.28, 4.52, 33.51], [4.47, 4.56, 33.61], [2.23, 6.82, 33.47], [-0.09, 2.34, 33.29], [-2.16, 2.26, 31.14], [-2.41, 4.6, 31.25], [2.26, 4.55, 30.7], [4.51, 4.56, 30.06], [-0.17, 6.95, 53.14], [2.06, 2.45, 53.11], [-0.28, 4.78, 53.03], [1.97, 4.81, 53.01], [-0.17, 4.67, 50.67], [-0.22, 6.99, 50.62], [2.07, 4.71, 50.62], [2.02, 2.48, 50.56], [2.14, 4.63, 48.25], [-0.18, 4.68, 48.18], [2.1, 2.4, 48.18], [-0.22, 7.01, 48.11], [2.16, 2.33, 45.79], [2.12, 4.66, 45.72], [-0.16, 6.94, 45.72], [-0.21, 4.71, 45.65], [-0.1, 6.88, 43.34], [2.14, 2.36, 43.27], [-0.14, 4.64, 43.27], [2.09, 4.69, 43.2], [-0.08, 4.58, 40.88], [-0.12, 6.91, 40.81], [2.16, 4.62, 40.81], [2.11, 2.39, 40.75], [2.22, 4.56, 38.43], [-0.11, 4.61, 38.36], [2.17, 2.33, 38.36], [-0.15, 6.94, 38.29], [2.24, 2.26, 35.98], [2.19, 4.59, 35.91], [-0.09, 6.87, 35.9], [-0.13, 4.64, 35.84], [-0.01, 6.77, 33.37], [2.23, 2.3, 33.46], [-0.02, 4.54, 33.57], [2.17, 4.6, 33.13], [0.01, 4.57, 30.04], [-0.08, 6.83, 30.86], [-0.04, 2.3, 30.88], [2.06, 2.34, 31.12]], "relaxed_positions_A": [[-0.0, 2.28, 7.34], [0.0, 8.96, 8.59], [2.1, 6.84, 8.37], [0.0, 4.72, 8.6], [-2.1, 6.84, 8.37], [2.28, 4.56, 10.13], [-2.28, 4.56, 10.12], [-2.28, 6.84, 11.71], [0.0, 4.57, 11.74], [2.28, 6.84, 11.71], [0.0, 9.12, 11.74], [0.0, 2.28, 13.33], [0.0, 6.84, 13.33], [0.0, 0.0, 14.94], [-2.28, 2.28, 14.94], [0.0, 4.56, 14.94], [2.28, 2.28, 14.94], [2.28, 4.56, 16.55], [-2.28, 4.56, 16.55], [2.28, 2.28, 18.16], [0.0, 4.56, 18.16], [2.28, 6.84, 18.16], [4.56, 4.56, 18.16], [0.0, 2.28, 19.78], [0.0, 6.84, 19.78], [0.0, 0.0, 21.39], [-2.28, 2.28, 21.39], [0.0, 4.56, 21.39], [2.28, 2.28, 21.39], [2.28, 4.56, 23.0], [-2.28, 4.56, 23.0], [2.28, 2.29, 24.59], [-0.01, 4.56, 24.63], [2.28, 6.83, 24.59], [4.57, 4.56, 24.63], [-0.0, 2.28, 26.19], [-0.0, 6.84, 26.2], [4.27, 4.57, 28.1], [2.28, 6.68, 27.73], [0.28, 4.56, 28.07], [2.28, 2.44, 27.73], [-2.28, 4.56, 28.63], [-2.44, 4.66, 53.2], [4.35, 4.72, 53.17], [2.01, 7.05, 53.09], [-0.3, 2.52, 53.07], [2.12, 6.94, 50.73], [-2.49, 4.71, 50.67], [-0.2, 2.42, 50.68], [4.31, 4.75, 50.62], [-0.13, 2.34, 48.31], [2.11, 6.95, 48.24], [4.39, 4.67, 48.24], [-2.5, 4.72, 48.17], [4.45, 4.6, 45.85], [-0.15, 2.37, 45.78], [-2.43, 4.65, 45.78], [2.08, 6.98, 45.71], [-2.37, 4.59, 43.4], [4.43, 4.64, 43.33], [2.15, 6.91, 43.33], [-0.18, 2.4, 43.26], [2.21, 6.85, 40.94], [-2.4, 4.62, 40.87], [-0.12, 2.33, 40.87], [4.4, 4.67, 40.8], [-0.05, 2.27, 38.49], [2.18, 6.88, 38.42], [4.46, 4.6, 38.42], [-2.42, 4.65, 38.35], [4.53, 4.53, 36.03], [-0.08, 2.3, 35.96], [-2.36, 4.58, 35.96], [2.16, 6.91, 35.9], [-2.28, 4.51, 33.58], [4.47, 4.56, 33.65], [2.24, 6.81, 33.49], [-0.1, 2.32, 33.35], [-2.19, 2.24, 31.19], [-2.41, 4.61, 31.3], [2.25, 4.55, 30.73], [4.5, 4.58, 30.08], [-0.16, 6.95, 53.2], [2.06, 2.44, 53.17], [-0.27, 4.77, 53.09], [1.98, 4.81, 53.07], [-0.16, 4.66, 50.73], [-0.21, 6.99, 50.67], [2.08, 4.7, 50.68], [2.03, 2.47, 50.62], [2.15, 4.62, 48.31], [-0.17, 4.67, 48.24], [2.11, 2.39, 48.24], [-0.22, 7.0, 48.17], [2.17, 2.32, 45.85], [2.13, 4.65, 45.78], [-0.15, 6.93, 45.78], [-0.2, 4.7, 45.71], [-0.09, 6.87, 43.4], [2.15, 2.36, 43.33], [-0.14, 4.63, 43.33], [2.1, 4.68, 43.26], [-0.07, 4.57, 40.94], [-0.12, 6.9, 40.87], [2.16, 4.62, 40.87], [2.12, 2.38, 40.8], [2.23, 4.55, 38.49], [-0.1, 4.6, 38.42], [2.18, 2.32, 38.42], [-0.14, 6.93, 38.35], [2.24, 2.25, 36.03], [2.2, 4.58, 35.96], [-0.08, 6.86, 35.96], [-0.12, 4.63, 35.9], [-0.01, 6.77, 33.5], [2.23, 2.3, 33.5], [-0.02, 4.53, 33.59], [2.18, 4.6, 33.22], [0.02, 4.56, 30.05], [-0.09, 6.83, 30.84], [-0.04, 2.3, 30.89], [2.07, 2.37, 31.18]], "largest_force_eV_per_A": 0.025}, "notes_on_the_results": {"warnings": ["The slab of ScAuSn carries a field, by which its levels are put 0.25 eV higher at the interface than in its middle. The values are less sure for that.", "Alone, the slab of ScAuSn has states deep in its gap, as a face that isn't fully reconstructed does. Its bare levels, the dipole and the work may therefore be far from a real surface's, and so may the line-up where the crystals hardly bond.", "The slab of NaTlO₂ carries a field, by which its levels are put 0.27 eV lower at the interface than in its middle. The values are less sure for that.", "In r²SCAN's narrower gaps the two crystals' bands overlap, so charge that passes between them may make the offsets too small."]}, "run_times": ["structure search with the learned potential PET-MAD and D3 (122 atoms): 277 s on 16 vCPUs (AMD EPYC).", "r²SCAN+rVV10 potentials and edges of a bulk crystal in our DFT code, 2 runs (3 to 4 atoms): 4 to 12 s each on 16 vCPUs (AMD EPYC).", "HSE06 band edges of a bulk crystal in our DFT code, 2 runs (3 to 4 atoms): 7 to 10 s each on 16 vCPUs (AMD EPYC).", "r²SCAN+rVV10 relaxation of a slab in our DFT code, 3 runs (42 to 122 atoms): 61 to 694 s each on 16 vCPUs (AMD EPYC, Intel Xeon).", "r²SCAN+rVV10 single point of a slab in our DFT code, 3 runs (42 to 122 atoms): 27 to 230 s each on 16 vCPUs (AMD EPYC, Intel Xeon)."]}